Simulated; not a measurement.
{"series": "S in conducting nitrides, between the sites", "what_changes": "the host", "about": "These values are gathered from the members' own records, and the series may have further members that aren't given here. A pair of members is compared in the methods that have both. The methods disagree on it if two put it in opposite orders, each by more than any stated margin, and it's otherwise too close to tell if one is within that margin. Signs are counted likewise. A percentage is null where the mean size is within the margin. Agreement between methods doesn't show that they're right.", "quantities": [{"quantity": "the static solution energy from the guest's element, in eV", "methods_and_checks": ["The guest's element is taken as S₂ gas, which is not its standard state. Calculated in VASP, in an ideal crystal, at r²SCAN's structures, which began from learned potentials' searches. The other methods are single points. We found no sound measurement for this sort of guest and host, so these values are unchecked."], "members": [{"member": "TiN", "note": "In its lowest form the guest has taken a host atom's site, and pushed that atom out. Its own record lists a doubt.", "r²SCAN": 6.74, "r²SCAN+rVV10": 6.67, "PBEsol": 6.46, "RPBE": 6.5}, {"member": "Ti₂N", "note": "In its lowest form the guest has taken a host atom's site, and pushed that atom out. This crystal has empty places, and in the lowest interstitial at least one of its atoms has left its own site, which may take a high barrier. The values assume that such an atom stays near, though it may go off altogether and leave the guest with a vacancy. By the quicker settings, the guest in the undisturbed crystal lies about 0.6 eV higher, and would have a higher solution energy, a stronger binding to vacancies and perhaps a lower barrier, by up to that much. Its own record lists a doubt.", "r²SCAN+rVV10": -0.94, "PBEsol": -1.02, "RPBE": -0.29}, {"member": "ordered TiAlN₂", "note": "In its lowest form the guest has taken a host atom's site, and pushed that atom out. Its own record lists a doubt.", "r²SCAN": 5.61, "r²SCAN+rVV10": 5.49, "PBEsol": 5.15, "RPBE": 5.32}, {"member": "ZrN", "note": "In its lowest form the guest has taken a host atom's site, and pushed that atom out. In the lowest interstitial at least one of the host's atoms has left its own site, which may take a high barrier. The values assume that such an atom stays near, though it may go off altogether and leave the guest with a vacancy. By the quicker settings, the guest in the undisturbed crystal lies about 3.1 eV higher, and would have a higher solution energy, a stronger binding to vacancies and perhaps a lower barrier, by up to that much. Its own record lists a doubt.", "r²SCAN": 4.45, "r²SCAN+rVV10": 4.35, "PBEsol": 4.64, "RPBE": 4.66}, {"member": "orthorhombic MoN", "note": "In its lowest form the guest has taken a host atom's site, and pushed that atom out. Its own record lists a doubt.", "r²SCAN+rVV10": 3.37, "PBEsol": 3.39, "RPBE": 3.55}, {"member": "HfN", "note": "In its lowest form the guest has taken a host atom's site, and pushed that atom out. In the lowest interstitial at least one of the host's atoms has left its own site, which may take a high barrier. The values assume that such an atom stays near, though it may go off altogether and leave the guest with a vacancy. By the quicker settings, the guest in the undisturbed crystal lies about 3.2 eV higher, and would have a higher solution energy, a stronger binding to vacancies and perhaps a lower barrier, by up to that much. Its own record lists a doubt.", "r²SCAN": 5.14, "r²SCAN+rVV10": 5.09, "PBEsol": 5.29, "RPBE": 5.17}, {"member": "Ta₂N", "note": "In its lowest form the guest has taken a host atom's site, and pushed that atom out. This crystal has empty places, and in the lowest interstitial at least one of its atoms has left its own site, which may take a high barrier. The values assume that such an atom stays near, though it may go off altogether and leave the guest with a vacancy. By the quicker settings, the guest in the undisturbed crystal lies about 0.4 eV higher, and would have a higher solution energy, a stronger binding to vacancies and perhaps a lower barrier, by up to that much. Its own record lists a doubt.", "r²SCAN": 2.15, "r²SCAN+rVV10": 1.97, "PBEsol": 1.73, "RPBE": 2.45}, {"member": "Ta₄N₅", "note": "This crystal has empty places, and in the lowest interstitial at least one of its atoms has left its own site, which may take a high barrier. By the quicker settings, the guest in the undisturbed crystal lies about 0.6 eV higher, and would have a higher solution energy, a stronger binding to vacancies and perhaps a lower barrier, by up to that much. Its own record lists a doubt.", "r²SCAN": 3.43, "r²SCAN+rVV10": 3.13, "PBEsol": 3.24, "RPBE": 3.87}, {"member": "ε-TaN", "note": "In its lowest form the guest has taken a host atom's site, and pushed that atom out. Its own record lists a doubt.", "r²SCAN": 3.85, "r²SCAN+rVV10": 3.69, "PBEsol": 3.52, "RPBE": 3.94}, {"member": "θ-TaN", "note": "In its lowest form the guest has taken a host atom's site, and pushed that atom out. Its own record lists a doubt.", "r²SCAN": 6.15, "r²SCAN+rVV10": 6.05, "PBEsol": 5.86, "RPBE": 6.01}, {"member": "NbO-type WN", "note": "In its lowest form the guest has taken a host atom's site, and pushed that atom out. This crystal has empty places, and in the lowest interstitial at least one of its atoms has left its own site, which may take a high barrier. By the quicker settings, the guest in the undisturbed crystal lies about 0.4 eV higher, and would have a higher solution energy, a stronger binding to vacancies and perhaps a lower barrier, by up to that much. Its own record lists a doubt.", "r²SCAN": 2.21, "r²SCAN+rVV10": 2.03, "PBEsol": 2.02, "RPBE": 2.66}]}, {"quantity": "the static migration barrier in the easiest direction, in eV", "methods_and_checks": ["Calculated in VASP, in an ideal crystal, at r²SCAN's structures, which began from learned potentials' searches. The other methods are single points. We found no sound measurement for this sort of guest and host, so these values are unchecked."], "members": [{"member": "TiN", "note": "In its lowest form the guest has taken a host atom's site, and pushed that atom out. With vacancies in equilibrium, r²SCAN has at most about 10^-29 of the guests as interstitials at 400 °C. Its own record lists a doubt.", "r²SCAN": 2.95, "r²SCAN+rVV10": 2.96, "PBEsol": 2.76, "RPBE": 2.69}, {"member": "Ti₂N", "note": "In its lowest form the guest has taken a host atom's site, and pushed that atom out. This crystal has empty places, and in the lowest interstitial at least one of its atoms has left its own site, which may take a high barrier. The values assume that such an atom stays near, though it may go off altogether and leave the guest with a vacancy. By the quicker settings, the guest in the undisturbed crystal lies about 0.6 eV higher, and would have a higher solution energy, a stronger binding to vacancies and perhaps a lower barrier, by up to that much. Its own record lists a doubt.", "r²SCAN": 0.67, "r²SCAN+rVV10": 0.63, "PBEsol": 0.62, "RPBE": 0.65}, {"member": "ordered TiAlN₂", "note": "In its lowest form the guest has taken a host atom's site, and pushed that atom out. With vacancies in equilibrium, r²SCAN has at most about 10^-17 of the guests as interstitials at 400 °C. Its own record lists a doubt.", "r²SCAN": 3.56, "r²SCAN+rVV10": 3.57, "PBEsol": 3.32, "RPBE": 3.19}, {"member": "ZrN", "note": "In its lowest form the guest has taken a host atom's site, and pushed that atom out. In the lowest interstitial at least one of the host's atoms has left its own site, which may take a high barrier. The values assume that such an atom stays near, though it may go off altogether and leave the guest with a vacancy. By the quicker settings, the guest in the undisturbed crystal lies about 3.1 eV higher, and would have a higher solution energy, a stronger binding to vacancies and perhaps a lower barrier, by up to that much. With vacancies in equilibrium, r²SCAN has at most about 10^-17 of the guests as interstitials at 400 °C. Its own record lists a doubt.", "r²SCAN": 3.41, "r²SCAN+rVV10": 3.45, "PBEsol": 3.3, "RPBE": 3.05}, {"member": "orthorhombic MoN", "note": "In its lowest form the guest has taken a host atom's site, and pushed that atom out. With vacancies in equilibrium, r²SCAN has at most about 10^-16 of the guests as interstitials at 400 °C. Its own record lists a doubt.", "r²SCAN": 4.55, "r²SCAN+rVV10": 4.54, "PBEsol": 4.6, "RPBE": 4.4}, {"member": "HfN", "note": "In its lowest form the guest has taken a host atom's site, and pushed that atom out. In the lowest interstitial at least one of the host's atoms has left its own site, which may take a high barrier. The values assume that such an atom stays near, though it may go off altogether and leave the guest with a vacancy. By the quicker settings, the guest in the undisturbed crystal lies about 3.2 eV higher, and would have a higher solution energy, a stronger binding to vacancies and perhaps a lower barrier, by up to that much. With vacancies in equilibrium, r²SCAN has at most about 10^-17 of the guests as interstitials at 400 °C. Its own record lists a doubt.", "r²SCAN": 3.36, "r²SCAN+rVV10": 3.41, "PBEsol": 3.2, "RPBE": 2.95}, {"member": "Ta₂N", "note": "In its lowest form the guest has taken a host atom's site, and pushed that atom out. This crystal has empty places, and in the lowest interstitial at least one of its atoms has left its own site, which may take a high barrier. The values assume that such an atom stays near, though it may go off altogether and leave the guest with a vacancy. By the quicker settings, the guest in the undisturbed crystal lies about 0.4 eV higher, and would have a higher solution energy, a stronger binding to vacancies and perhaps a lower barrier, by up to that much. With vacancies in equilibrium, r²SCAN has at most about 10^-4 of the guests as interstitials at 400 °C. Its own record lists a doubt.", "r²SCAN": 1.73, "r²SCAN+rVV10": 1.73, "PBEsol": 1.92, "RPBE": 1.72}, {"member": "Ta₄N₅", "note": "This crystal has empty places, and in the lowest interstitial at least one of its atoms has left its own site, which may take a high barrier. By the quicker settings, the guest in the undisturbed crystal lies about 0.6 eV higher, and would have a higher solution energy, a stronger binding to vacancies and perhaps a lower barrier, by up to that much. With vacancies in equilibrium, r²SCAN has at most about 10^-10 of the guests as interstitials at 400 °C. Its own record lists a doubt.", "r²SCAN": 3.7, "r²SCAN+rVV10": 3.92, "PBEsol": 3.89, "RPBE": 3.33}, {"member": "ε-TaN", "note": "In its lowest form the guest has taken a host atom's site, and pushed that atom out. With vacancies in equilibrium, r²SCAN has at most about 10^-1 of the guests as interstitials at 400 °C. Its own record lists a doubt.", "r²SCAN": 4.68, "r²SCAN+rVV10": 4.7, "PBEsol": 4.33, "RPBE": 4.23}, {"member": "θ-TaN", "note": "In its lowest form the guest has taken a host atom's site, and pushed that atom out. With vacancies in equilibrium, r²SCAN has at most about 10^-28 of the guests as interstitials at 400 °C. Its own record lists a doubt.", "r²SCAN": 4.94, "r²SCAN+rVV10": 4.94, "PBEsol": 4.45, "RPBE": 4.44}, {"member": "NbO-type WN", "note": "In its lowest form the guest has taken a host atom's site, and pushed that atom out. This crystal has empty places, and in the lowest interstitial at least one of its atoms has left its own site, which may take a high barrier. By the quicker settings, the guest in the undisturbed crystal lies about 0.4 eV higher, and would have a higher solution energy, a stronger binding to vacancies and perhaps a lower barrier, by up to that much. With vacancies in equilibrium, r²SCAN has at most about 10^-1 of the guests as interstitials at 400 °C. Its own record lists a doubt.", "r²SCAN": 4.83, "r²SCAN+rVV10": 4.76, "PBEsol": 4.18, "RPBE": 4.16}], "agreement": {"margin": 0.03, "all methods": {"on_each_member's_sign": {"agree": 11, "disagree": 0}, "on_each_pair's_order": {"agree": 50, "disagree": 4, "too_close_to_tell": 1}}, "r²SCAN+rVV10 against r²SCAN": {"on_each_member's_sign": {"agree": 11, "disagree": 0}, "on_each_pair's_order": {"agree": 55, "disagree": 0}, "mean_difference": 0.0209, "mean_absolute_difference_as_percent_of_the_mean_size": 1.2, "mean_absolute_difference_in_changes_between_members_as_percent_of_their_mean_size": 4.8}, "PBEsol against r²SCAN": {"on_each_member's_sign": {"agree": 11, "disagree": 0}, "on_each_pair's_order": {"agree": 50, "disagree": 4, "too_close_to_tell": 1}, "mean_difference": -0.165, "mean_absolute_difference_as_percent_of_the_mean_size": 7.0, "mean_absolute_difference_in_changes_between_members_as_percent_of_their_mean_size": 20.6}, "RPBE against r²SCAN": {"on_each_member's_sign": {"agree": 11, "disagree": 0}, "on_each_pair's_order": {"agree": 52, "disagree": 3}, "mean_difference": -0.325, "mean_absolute_difference_as_percent_of_the_mean_size": 9.3, "mean_absolute_difference_in_changes_between_members_as_percent_of_their_mean_size": 15.5}}}, {"quantity": "log₁₀ of a lone interstitial's diffusivity in m²/s, in the fastest direction at 400 °C, by transition-state theory with the guest's own vibrations", "methods_and_checks": ["Calculated in VASP, in an ideal crystal, at r²SCAN's structures, which began from learned potentials' searches. The other methods are single points. We found no sound measurement for this sort of guest and host, so these values are unchecked."], "members": [{"member": "TiN", "note": "In its lowest form the guest has taken a host atom's site, and pushed that atom out. With vacancies in equilibrium, r²SCAN has at most about 10^-29 of the guests as interstitials at 400 °C. Its own record lists a doubt.", "r²SCAN": -28.9, "r²SCAN+rVV10": -28.9, "PBEsol": -27.4, "RPBE": -26.9}, {"member": "Ti₂N", "note": "In its lowest form the guest has taken a host atom's site, and pushed that atom out. This crystal has empty places, and in the lowest interstitial at least one of its atoms has left its own site, which may take a high barrier. The values assume that such an atom stays near, though it may go off altogether and leave the guest with a vacancy. By the quicker settings, the guest in the undisturbed crystal lies about 0.6 eV higher, and would have a higher solution energy, a stronger binding to vacancies and perhaps a lower barrier, by up to that much. Its own record lists a doubt.", "r²SCAN": -12.2, "r²SCAN+rVV10": -11.9, "PBEsol": -11.8, "RPBE": -12.0}, {"member": "ordered TiAlN₂", "note": "In its lowest form the guest has taken a host atom's site, and pushed that atom out. With vacancies in equilibrium, r²SCAN has at most about 10^-17 of the guests as interstitials at 400 °C. Its own record lists a doubt.", "r²SCAN": -33.8, "r²SCAN+rVV10": -33.9, "PBEsol": -31.9, "RPBE": -31.0}, {"member": "ZrN", "note": "In its lowest form the guest has taken a host atom's site, and pushed that atom out. In the lowest interstitial at least one of the host's atoms has left its own site, which may take a high barrier. The values assume that such an atom stays near, though it may go off altogether and leave the guest with a vacancy. By the quicker settings, the guest in the undisturbed crystal lies about 3.1 eV higher, and would have a higher solution energy, a stronger binding to vacancies and perhaps a lower barrier, by up to that much. With vacancies in equilibrium, r²SCAN has at most about 10^-17 of the guests as interstitials at 400 °C. Its own record lists a doubt.", "r²SCAN": -33.0, "r²SCAN+rVV10": -33.3, "PBEsol": -32.1, "RPBE": -30.3}, {"member": "orthorhombic MoN", "note": "In its lowest form the guest has taken a host atom's site, and pushed that atom out. With vacancies in equilibrium, r²SCAN has at most about 10^-16 of the guests as interstitials at 400 °C. Its own record lists a doubt.", "r²SCAN": -41.1, "r²SCAN+rVV10": -40.9, "PBEsol": -41.2, "RPBE": -39.7}, {"member": "HfN", "note": "In its lowest form the guest has taken a host atom's site, and pushed that atom out. In the lowest interstitial at least one of the host's atoms has left its own site, which may take a high barrier. The values assume that such an atom stays near, though it may go off altogether and leave the guest with a vacancy. By the quicker settings, the guest in the undisturbed crystal lies about 3.2 eV higher, and would have a higher solution energy, a stronger binding to vacancies and perhaps a lower barrier, by up to that much. With vacancies in equilibrium, r²SCAN has at most about 10^-17 of the guests as interstitials at 400 °C. Its own record lists a doubt.", "r²SCAN": -32.6, "r²SCAN+rVV10": -33.0, "PBEsol": -31.4, "RPBE": -29.6}, {"member": "Ta₂N", "note": "In its lowest form the guest has taken a host atom's site, and pushed that atom out. This crystal has empty places, and in the lowest interstitial at least one of its atoms has left its own site, which may take a high barrier. The values assume that such an atom stays near, though it may go off altogether and leave the guest with a vacancy. By the quicker settings, the guest in the undisturbed crystal lies about 0.4 eV higher, and would have a higher solution energy, a stronger binding to vacancies and perhaps a lower barrier, by up to that much. With vacancies in equilibrium, r²SCAN has at most about 10^-4 of the guests as interstitials at 400 °C. Its own record lists a doubt.", "r²SCAN": -19.1, "r²SCAN+rVV10": -19.1, "PBEsol": -20.7, "RPBE": -19.1}, {"member": "Ta₄N₅", "note": "This crystal has empty places, and in the lowest interstitial at least one of its atoms has left its own site, which may take a high barrier. By the quicker settings, the guest in the undisturbed crystal lies about 0.6 eV higher, and would have a higher solution energy, a stronger binding to vacancies and perhaps a lower barrier, by up to that much. With vacancies in equilibrium, r²SCAN has at most about 10^-10 of the guests as interstitials at 400 °C. Its own record lists a doubt.", "r²SCAN": -32.8, "r²SCAN+rVV10": -34.4, "PBEsol": -34.6, "RPBE": -30.2}, {"member": "ε-TaN", "note": "In its lowest form the guest has taken a host atom's site, and pushed that atom out. With vacancies in equilibrium, r²SCAN has at most about 10^-1 of the guests as interstitials at 400 °C. Its own record lists a doubt.", "r²SCAN": -42.3, "r²SCAN+rVV10": -42.4, "PBEsol": -39.6, "RPBE": -38.9}, {"member": "θ-TaN", "note": "In its lowest form the guest has taken a host atom's site, and pushed that atom out. With vacancies in equilibrium, r²SCAN has at most about 10^-28 of the guests as interstitials at 400 °C. Its own record lists a doubt.", "r²SCAN": -43.8, "r²SCAN+rVV10": -43.7, "PBEsol": -40.1, "RPBE": -40.0}, {"member": "NbO-type WN", "note": "In its lowest form the guest has taken a host atom's site, and pushed that atom out. This crystal has empty places, and in the lowest interstitial at least one of its atoms has left its own site, which may take a high barrier. By the quicker settings, the guest in the undisturbed crystal lies about 0.4 eV higher, and would have a higher solution energy, a stronger binding to vacancies and perhaps a lower barrier, by up to that much. With vacancies in equilibrium, r²SCAN has at most about 10^-1 of the guests as interstitials at 400 °C. Its own record lists a doubt.", "r²SCAN": -43.0, "r²SCAN+rVV10": -42.6, "PBEsol": -38.2, "RPBE": -38.0}], "agreement": {"margin": 0.3, "all methods": {"on_each_member's_sign": {"agree": 11, "disagree": 0}, "on_each_pair's_order": {"agree": 46, "disagree": 5, "too_close_to_tell": 4}}, "r²SCAN+rVV10 against r²SCAN": {"on_each_member's_sign": {"agree": 11, "disagree": 0}, "on_each_pair's_order": {"agree": 50, "disagree": 1, "too_close_to_tell": 4}, "mean_difference": -0.136, "mean_absolute_difference_as_percent_of_the_mean_size": 1.0, "mean_absolute_difference_in_changes_between_members_as_percent_of_their_mean_size": 4.7}, "PBEsol against r²SCAN": {"on_each_member's_sign": {"agree": 11, "disagree": 0}, "on_each_pair's_order": {"agree": 47, "disagree": 5, "too_close_to_tell": 3}, "mean_difference": 1.24, "mean_absolute_difference_as_percent_of_the_mean_size": 5.7, "mean_absolute_difference_in_changes_between_members_as_percent_of_their_mean_size": 21.2}, "RPBE against r²SCAN": {"on_each_member's_sign": {"agree": 11, "disagree": 0}, "on_each_pair's_order": {"agree": 49, "disagree": 3, "too_close_to_tell": 3}, "mean_difference": 2.45, "mean_absolute_difference_as_percent_of_the_mean_size": 7.4, "mean_absolute_difference_in_changes_between_members_as_percent_of_their_mean_size": 15.3}}}]}